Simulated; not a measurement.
{"formula": "FrCu3SeS", "space_group": "P3m1", "property": "effective masses", "method": {"name": "r²SCAN+rVV10 without spin–orbit coupling or phonons, as the bare bands' conductivity masses, averaged over each edge's carriers at 300 K", "program": "The DFT code and BoltzTraP2 26.3.1", "known_error": "In our tests against HSE06 with spin–orbit coupling, r²SCAN's mean masses were 8% off for the electrons of 12 semiconductors and 13% off for the holes of nine, which were mostly too light."}, "notes": ["A carrier's mass is the harmonic mean over directions.", "The distance to the next band is the least at one k-point, among the states within 0.1 eV of the edge.", "Spin–orbit coupling on its heavy atoms can change the masses markedly.", "Spin–orbit coupling splits a degenerate valence top, and can make the holes' density-of-states mass lighter.", "The remaining notes are on the crystal's structure and ground state.", "Nearly all the compounds of Fr from which the hull is built are copies of like elements' compounds, so a missing competing phase is likelier than usual.", "r²SCAN+rVV10 puts Cu's and Ag's filled d levels too high, so such a compound's gap is typically 0.6 to 1.1 eV too narrow, and can close."], "structure": {"cell": {"a": 5.294, "c": 7.027}, "sites": [["Fr", "1a", 0, 0, 0], ["Cu", "3d", 0.5002, 0.4998, 0.4745], ["Se", "1b", "1/3", "2/3", 0.7153], ["S", "1c", "2/3", "1/3", 0.2571]], "relaxed_in": "r²SCAN+rVV10", "starting_structure": "a guess, made by putting other elements into another crystal's structure, with its cell estimated from like compounds, by learned potentials and a fit to DFT's volumes"}, "values": {"electron_mass_mₑ": 0.55, "electron_masses_by_direction_mₑ": {"in the ab plane": 0.39, "along c": 2.6}, "electron_density_of_states_mass_mₑ": 1.3, "effective_density_of_conduction_states_at_300_K_per_cm3": 3.6e+19, "conduction_bottom_at": "Γ", "distance_to_the_next_conduction_band_eV": 0.51, "hole_mass_mₑ": 0.94, "hole_masses_by_direction_mₑ": {"in the ab plane": 0.73, "along c": 2.3}, "hole_density_of_states_mass_mₑ": 1.6, "effective_density_of_valence_states_at_300_K_per_cm3": 5.1e+19, "valence_top_at": "A", "distance_to_the_next_valence_band_eV": 0.0}, "ground_state": {"method": "r²SCAN+rVV10", "program": "dft", "energy_above_hull_meV_per_atom": 46, "magnetic_order": "none"}, "notes_on_the_results": {"notes": ["Two bands meet at the valence top, to within 5 meV."]}, "run_times": {"this_property": ["r²SCAN+rVV10 single point with band energies, 2 runs (6 atoms, 72 k-points): 22 s (bands at 14 k-points) and 30 s (bands at 50 k-points) on 4 vCPUs (Intel Xeon).", "r²SCAN+rVV10 single point with band energies, 4 runs (6 atoms, 72 k-points): from 16 s to 41 s (both of those: bands at 320 k-points) on 16 vCPUs, summing to 1.9 min.", "BoltzTraP2, band interpolation and Boltzmann transport (6 atoms, 3 bands, 470 irreducible k-points): 24 s on 4 vCPUs (Intel Xeon).", "Together these used 35 vCPU-minutes."]}}